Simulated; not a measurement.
{"material": "amorphous Y₃₆Si₃₄Al₃₀ oxide", "family": "silicate, aluminate and oxynitride glasses", "design": {"Al": 30, "Mg": 0, "Sr": 0, "La": 0, "Y": 36, "Sc": 0, "Ta": 0, "Ti": 0, "nitrogen": 0}, "nominal_atomic_percent": {"Y": 13.48, "Si": 12.73, "Al": 11.24, "O": 62.55}, "method": "One small cell of this glass, which a learned potential quenched from the melt. r²SCAN in the DFT code relaxed the atoms without spin, in a cell whose volume the potential had set, and HSE06 was run on the result. A gap lies between a cell's highest filled and lowest empty levels at Γ, so tail and defect states count. The formation energy is from the elements' crystals and O₂ and N₂ molecules, with no correction. The quench is many orders of magnitude faster than any real melt's, and the glass has no hydrogen or pores, so a deposited film may be denser or lighter. This composition may crystallise or unmix when it is really melted.", "check_against_measurements": "None of these values has been checked against measurements.", "atoms_in_the_cell": {"Al": 9, "O": 50, "Si": 10, "Y": 11}, "shows_crystalline_order": false, "formation_energy_ev_per_atom": -3.302, "r2scan_gap_ev": 4.304, "hse06_gap_ev": 5.311, "relaxation": {"converged": true, "steps": 7, "energy_change_ev": -0.1, "largest_force_left_ev_per_angstrom": 0.044}, "structure_from_the_learned_potential": {"cubic_cell_side_angstrom": 10.17, "positions_angstrom": {"Al": [[4.644, 9.667, 3.508], [7.694, 2.467, 6.776], [5.327, 7.531, 5.416], [7.436, 9.874, 8.233], [8.084, 0.299, 3.375], [5.546, 4.368, 0.497], [8.425, 8.238, 5.56], [2.648, 2.338, 4.545], [9.68, 8.532, 1.445]], "O": [[4.598, 2.335, 8.31], [3.14, 9.929, 2.697], [2.341, 5.886, 6.371], [9.992, 7.158, 2.462], [7.284, 10.17, 9.941], [0.78, 9.769, 1.752], [8.352, 8.421, 7.481], [3.829, 0.443, 9.966], [0.012, 6.426, 8.062], [4.447, 4.206, 6.522], [4.504, 6.104, 4.674], [6.345, 1.704, 5.856], [1.01, 3.77, 8.297], [8.34, 4.861, 2.495], [4.382, 9.036, 5.172], [5.19, 5.449, 1.795], [6.133, 3.414, 3.828], [6.789, 3.685, 7.638], [9.9, 7.283, 5.229], [2.037, 4.96, 1.64], [7.02, 7.332, 4.994], [1.212, 9.777, 4.546], [5.176, 2.633, 0.683], [1.12, 1.046, 8.544], [4.24, 1.545, 4.445], [9.254, 2.959, 6.13], [2.237, 1.643, 6.09], [2.582, 2.749, 10.028], [7.308, 4.174, 0.284], [5.038, 7.122, 7.068], [8.314, 1.107, 7.717], [7.769, 6.817, 0.714], [0.273, 5.046, 4.178], [1.56, 1.834, 3.227], [9.878, 8.486, 9.801], [2.816, 4.043, 4.539], [10.13, 2.437, 0.281], [1.995, 7.096, 3.884], [8.582, 9.888, 4.98], [9.811, 5.071, 0.435], [5.045, 7.937, 9.625], [5.823, 9.562, 7.617], [4.798, 4.775, 9.132], [5.174, 8.177, 2.722], [8.606, 1.765, 2.57], [8.235, 9.215, 2.169], [0.69, 8.9, 7.4], [3.341, 9.005, 7.734], [2.355, 7.403, 0.271], [6.229, 0.575, 3.457]], "Si": [[5.219, 3.862, 7.884], [5.832, 1.963, 4.334], [0.423, 6.631, 3.841], [8.321, 5.337, 0.925], [1.614, 0.155, 3.056], [3.5, 5.093, 5.541], [4.042, 2.006, 9.888], [9.8, 7.976, 8.239], [4.812, 8.309, 8.112], [1.109, 2.468, 9.289]], "Y": [[2.066, 9.405, 9.693], [1.531, 5.515, 9.763], [2.128, 8.136, 5.863], [0.265, 4.814, 6.465], [6.525, 5.468, 3.497], [6.449, 8.463, 0.97], [4.206, 0.758, 6.713], [0.179, 0.879, 6.411], [7.995, 1.936, 0.555], [0.333, 3.737, 2.322], [3.331, 6.666, 2.125]]}}, "structure_relaxed_by_dft": {"cubic_cell_side_angstrom": 10.17, "positions_angstrom": {"Al": [[4.678, 9.626, 3.5], [7.711, 2.469, 6.734], [5.34, 7.527, 5.458], [7.437, 9.902, 8.23], [8.104, 0.281, 3.372], [5.569, 4.353, 0.523], [8.433, 8.243, 5.57], [2.668, 2.352, 4.532], [9.7, 8.536, 1.466]], "O": [[4.679, 2.36, 8.315], [3.166, 9.896, 2.705], [2.316, 5.88, 6.375], [9.977, 7.158, 2.479], [7.27, 10.142, 9.934], [0.804, 9.761, 1.775], [8.365, 8.454, 7.486], [3.73, 0.521, 9.94], [10.119, 6.416, 8.096], [4.427, 4.212, 6.549], [4.503, 6.112, 4.712], [6.355, 1.689, 5.835], [0.845, 3.741, 8.26], [8.31, 4.898, 2.517], [4.385, 9.021, 5.166], [5.221, 5.488, 1.783], [6.149, 3.385, 3.804], [6.839, 3.75, 7.536], [9.906, 7.277, 5.25], [2.042, 4.938, 1.65], [7.028, 7.328, 5.023], [1.238, 9.79, 4.567], [5.068, 2.672, 0.731], [1.096, 1.038, 8.529], [4.247, 1.54, 4.457], [9.262, 2.92, 6.038], [2.244, 1.689, 6.092], [2.565, 2.879, 9.876], [7.326, 4.074, 0.319], [5.035, 7.135, 7.11], [8.31, 1.142, 7.727], [7.744, 6.738, 0.609], [0.265, 5.052, 4.187], [1.587, 1.821, 3.225], [9.865, 8.5, 9.817], [2.84, 4.056, 4.524], [0.02, 2.396, 0.319], [1.982, 7.104, 3.886], [8.592, 9.891, 4.989], [9.816, 5.0, 0.49], [4.959, 8.023, 9.651], [5.829, 9.581, 7.609], [4.893, 4.808, 9.142], [5.207, 8.146, 2.716], [8.632, 1.763, 2.613], [8.232, 9.209, 2.155], [0.715, 8.868, 7.44], [3.345, 9.045, 7.707], [2.312, 7.364, 0.274], [6.241, 0.561, 3.442]], "Si": [[5.276, 3.902, 7.881], [5.83, 1.943, 4.312], [0.417, 6.632, 3.846], [8.309, 5.282, 0.929], [1.648, 0.143, 3.065], [3.493, 5.096, 5.558], [3.999, 2.07, 9.862], [9.787, 7.975, 8.268], [4.807, 8.354, 8.124], [1.072, 2.469, 9.25]], "Y": [[2.054, 9.382, 9.658], [1.532, 5.455, 9.778], [2.135, 8.139, 5.853], [0.203, 4.839, 6.465], [6.498, 5.452, 3.513], [6.464, 8.393, 0.948], [4.23, 0.803, 6.712], [0.192, 0.898, 6.416], [8.067, 1.871, 0.56], [0.322, 3.726, 2.35], [3.31, 6.673, 2.121]]}}, "run_times": ["a learned potential's quench at 7 K/ps in LAMMPS, 4 melts to a run, 4 runs (398 to 403 atoms): 4,131 to 4,655 s each on 4 vCPUs (AMD EPYC).", "a learned potential's quench of 6 small cells in LAMMPS (80 atoms): 230 s on 4 vCPUs (AMD EPYC).", "r²SCAN relaxation, 6 runs (80 to 83 atoms): 24 to 59 s each on 16 vCPUs (AMD EPYC, Intel Xeon).", "r²SCAN single point, 6 runs (80 to 83 atoms): 7 to 15 s each on 16 vCPUs (AMD EPYC, Intel Xeon).", "HSE06 single point, 6 runs (80 to 83 atoms): 12 to 36 s each on 16 vCPUs (AMD EPYC, Intel Xeon)."]}